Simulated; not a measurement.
{"formula": "Ti2Rh5GaB2", "space_group": "P4/mbm", "property": "orbital make-up of the electronic states", "method": {"name": "r²SCAN, with Löwdin's projections of the states", "program": "our DFT code", "known_error": "In our tests on 61 crystals, our DFT code and VASP agreed within 0.05 eV on a centre and 1 point on a share nine times in ten, but another choice of orbitals often changes a share by 10 to 60% of itself, and typically moves a centre by 0.1 eV, or by 0.3 for an early metal's d and 0.7 for a metal's p."}, "notes": ["Our DFT code projects the states on free atoms' orbitals, made orthogonal by Löwdin's method, and our own script averages over energy, so counts and shares are approximate.", "A shell's centre is the mean energy of the middle 80% of its filled states, over all its element's atoms, and its marks are the means around their 10% and 90% points. Its count includes its share of the bonds, so a formally empty shell has one too.", "Energies are from the Fermi level, and states are counted down to −12 eV, or −17 for Ti 3d, Ga 4s, Ga 4p and B 2p. A shell may have gaps between its marks, so its centre is a mean and needn't be a level. Weight in a distant band can pull a mark far out, and the centre too.", "Densities of states are of both spins, and are converged to about 5%, except beside narrow peaks and in dips. Those at the Fermi level are averaged over about 0.1 eV, so beside a steep edge they take in its tail.", "The rest of the states lies in shells that aren't named, such as most elements' outer s, or in no orbital, as between the atoms. Most metals' empty p shells aren't projected on, so their neighbours' counts and shares take in part of that weight."], "caution": "The crystal's structure or ground state is in some doubt; see the notes after the results.", "values": {"filled_shells": {"Ti 3d": {"electrons_per_atom": 2.7, "centre_eV": -2.64, "lower_mark_eV": -5.6, "upper_mark_eV": -0.5}, "Rh 4d": {"electrons_per_atom": 8.2, "centre_eV": -3.75, "lower_mark_eV": -6.3, "upper_mark_eV": -1.7}, "Ga 4s": {"electrons_per_atom": 1.1, "centre_eV": -8.04, "lower_mark_eV": -9.8, "upper_mark_eV": -4.8}, "Ga 4p": {"electrons_per_atom": 2.3, "centre_eV": -4.22, "lower_mark_eV": -7.5, "upper_mark_eV": -1.5}, "B 2p": {"electrons_per_atom": 2.5, "centre_eV": -5.1, "lower_mark_eV": -7.0, "upper_mark_eV": -1.8}}, "states_at_the_fermi_level_per_eV_per_atom": 0.46, "mean_states_per_eV_per_atom_in_ranges_from_the_fermi_level": {"−1.5 to 0 eV": 0.35, "−0.3 to 0 eV": 0.34, "0 to 0.3 eV": 0.65, "0 to 1.5 eV": 0.96}, "shares_at_the_fermi_level_percent": {"Rh 4d": 52, "Ti 3d": 35, "B 2p": 4, "Ga 4p": 3, "the rest": 5}, "states_at_the_fermi_level_per_eV_per_atom_of_its_element": {"Ti 3d": 0.81, "Rh 4d": 0.48, "Ga 4s": 0.022, "Ga 4p": 0.13, "B 2p": 0.099}}, "structure": {"cell": {"a": 9.112, "c": 3.026}, "sites": [["Ti", "4g", 0.1748, 0.6748, 0], ["Rh", "2c", 0, 0.5, 0.5], ["Rh", "8j", 0.0718, 0.2151, 0.5], ["Ga", "2a", 0, 0, 0], ["B", "4g", 0.3748, 0.8748, 0]], "relaxed_in": "r²SCAN", "starting_structure": "a guess, made by putting other elements into a known structure and scaling its cell"}, "ground_state": {"method": "r²SCAN", "program": "our DFT code", "energy_above_hull_meV_per_atom": 19, "magnetic_order": "antiferromagnetic", "kind_of_order_is_decided_in_this_method": false}, "notes_on_the_results": {"notes": ["Within 1.5 eV of the Fermi level the density of states, per eV and atom and averaged over about 0.1 eV, is highest (1.31) at +0.55 eV. Within 1.5 eV of the Fermi level it is lowest (0.24) at −0.40 eV.", "The remaining notes are on the crystal's structure and ground state.", "The magnetic order is undecided, since the lowest states are too close to rank with confidence. DFT often gives a metal weak moments that the real one lacks, so this one's may not be real."]}, "run_times": {"this_property": ["Our DFT code, r²SCAN single point with density of states (20 atoms, 192 k-points, 1,408-point k-mesh for the density of states, spin-polarised): 13 min on 16 vCPUs (Intel Xeon)."]}}